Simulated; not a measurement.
{"formula": "Ti3WB4", "space_group": "Pm", "property": "plasma frequency and Fermi velocity", "method": {"name": "r²SCAN", "program": "The DFT code and BoltzTraP2 26.3.1", "known_error": "In our tests on 28 metals, its plasma frequencies missed the measured ones by 13% in the median and were mostly too high, most of all in the magnets Fe and FeSn, at 1.7 and 2.6 times the measured."}, "notes": ["BoltzTraP2 interpolated the bands from 656 irreducible k-points. The sums over the Fermi surface are at 300 K, without spin–orbit coupling. The plasma frequency is Drude's, unscreened. All electrons are taken to have one mean free path λ, which isn't calculated. Correlations that make electrons heavier are left out."], "structure": {"cell": {"a": 4.536, "b": 3.045, "c": 6.019, "beta": 90.39}, "sites": [["Ti", "1a", 0, 0, 0], ["Ti", "1a", 0.26, 0, 0.4964], ["Ti", "1b", 0.5042, 0.5, 0.849], ["W", "1b", 0.7563, 0.5, 0.3516], ["B", "1a", 0.479, 0, 0.1434], ["B", "1a", 0.7754, 0, 0.6415], ["B", "1b", 0.2756, 0.5, 0.204], ["B", "1b", 0.9809, 0.5, 0.7019]], "relaxed_in": "r²SCAN", "starting_structure": "a guess, made by putting other elements into another crystal's structure, and relaxing or resizing it with learned potentials"}, "values": {"plasma_frequency_eV": 3.78, "rms_fermi_velocity_1e5_m_per_s": 3.8, "resistivity_times_mean_free_path_1e-16_ohm_m2": 14.2, "lowest_plasma_frequency_eV": 2.79, "highest_plasma_frequency_eV": 5.03, "resistivity_times_mean_free_path_along_best_axis_1e-16_ohm_m2": 8.34, "resistivity_times_mean_free_path_along_worst_axis_1e-16_ohm_m2": 25.2}, "ground_state": {"method": "r²SCAN", "program": "dft", "energy_above_hull_meV_per_atom": 0, "magnetic_order": "none"}, "notes_on_the_results": {"notes": ["The plasma frequency is 5.03 eV along b, 3.12 at 2° from a and 2.79 at 2° from the normal to the ab plane, with a root mean square of 3.78. On their own k-mesh, these sums have 0.39 states per eV and atom at the Fermi level.", "The resistivity times λ is 8.34 × 10⁻¹⁶ Ω m² along b, 19.6 at 3° from a and 25.2 at 3° from the normal to the ab plane, with a harmonic mean of 14.2."]}, "run_times": {"this_property": ["r²SCAN single point with band energies, 3 runs (8 atoms, 540 k-points): from 12 s (bands at 246 k-points) to 15 s (bands at 656 k-points) on 16 vCPUs (AMD EPYC), summing to 39 s.", "BoltzTraP2, band interpolation and Boltzmann transport, 2 runs (8 atoms, 5 bands): 3 s (246 irreducible k-points) and 4 s (656 irreducible k-points) on 4 vCPUs (AMD EPYC).", "Together these used 11 vCPU-minutes."]}}